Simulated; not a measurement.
{"formula": "ZrNb4S8", "space_group": "P6_3/mmc", "property": "Bader charges", "method": {"name": "r²SCAN, with Bader's analysis of the density", "program": "our DFT code", "known_error": "In our tests on over 100 crystals, our DFT code's and VASP's mean charges of an element differed by 0.01 e in the median, and by about 0.3 e at most, in perchlorates, where our DFT code's match a calculation with all the electrons."}, "notes": ["Sites are numbered by element in the order of the structure's list, and are given only where an element's atoms differ by 0.05 e or more.", "A Bader charge is not an oxidation state: in a salt it's usually smaller, and in an alloy it also counts how the atoms share the space.", "Our own script averages the atoms' charges, and gives any maximum of the density on a bond between two like atoms of a non-metal or metalloid to those atoms.", "Electrons between the atoms, as in an electride, count as an atom's unless the density has a maximum there."], "caution": "The crystal's structure or ground state is in some doubt; see the notes after the results.", "structure": {"cell": {"a": 6.702, "c": 12.889}, "sites": [["Zr", "2a", 0, 0, 0], ["Nb", "2b", 0, 0, 0.25], ["Nb", "6h", 0.4943, 0.9886, 0.25], ["S", "4f", "1/3", "2/3", 0.1262], ["S", "12k", 0.1684, 0.3368, 0.6281]], "relaxed_in": "r²SCAN", "starting_structure": "a guess, made by putting other elements into another crystal's structure, and relaxing or resizing it with learned potentials"}, "values": {"mean_charges_e": {"Zr": 2.11, "Nb": 1.51, "S": -1.02}, "charges_of_unlike_sites_e": {"S1": -0.91, "S2": -1.06}, "mean_basin_volumes_Å3": {"Zr": 12.9, "Nb": 13.4, "S": 23.0}}, "ground_state": {"method": "r²SCAN", "program": "our DFT code", "energy_above_hull_meV_per_atom": 0, "magnetic_order": "none"}, "notes_on_the_results": {"notes": ["The remaining notes are on the crystal's structure and ground state.", "The ground state's bands, in r²SCAN, touch or overlap only slightly, and that functional can close a real gap."]}, "run_times": {"this_property": ["Our DFT code, r²SCAN single point with Bader charges (26 atoms, 256 k-points): 26 s on 16 vCPUs (AMD EPYC)."]}}